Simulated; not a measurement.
{"formula": "LaMgNiSn2", "space_group": "P4/nmm", "property": "orbital make-up of the electronic states", "method": {"name": "r²SCAN, with Löwdin's projections of the states", "program": "our DFT code", "known_error": "In our tests on 61 crystals, our DFT code and VASP agreed within 0.05 eV on a centre and 1 point on a share nine times in ten, but another choice of orbitals often changes a share by 10 to 60% of itself, and typically moves a centre by 0.1 eV, or by 0.3 for an early metal's d and 0.7 for a metal's p."}, "notes": ["Our DFT code projects the states on free atoms' orbitals, made orthogonal by Löwdin's method, and our own script averages over energy, so counts and shares are approximate.", "A shell's centre is the mean energy of the middle 80% of its filled states, over all its element's atoms, and its marks are the means around their 10% and 90% points. Its count includes its share of the bonds, so a formally empty shell has one too.", "Energies are from the Fermi level, and states are counted down to −12 eV, or −17 for La 5d, Sn 5s and Sn 5p. A shell may have gaps between its marks, so its centre is a mean and needn't be a level. Weight in a distant band can pull a mark far out, and the centre too.", "Densities of states are of both spins, and are converged to about 5%, except beside narrow peaks and in dips. Those at the Fermi level are averaged over about 0.1 eV, so beside a steep edge they take in its tail.", "The rest of the states lies in shells that aren't named, such as most elements' outer s, or in no orbital, as between the atoms. Most metals' empty p shells aren't projected on, so their neighbours' counts and shares take in part of that weight.", "The d shell of La is wide enough to take in part of the neighbours' states, so its weight in the filled states and at the Fermi level can be too high.", "The f shell of La is empty in the free atom, so its count is mixed in from other states, and its weight in the filled states and at the Fermi level depends much on the projection.", "These states are calculated without spin–orbit coupling, which would split Sn 5p."], "values": {"filled_shells": {"La 5d": {"electrons_per_atom": 2.3, "centre_eV": -2.34, "lower_mark_eV": -6.9, "upper_mark_eV": -0.5}, "La 4f": {"electrons_per_atom": 0.2, "centre_eV": -1.46, "lower_mark_eV": -4.3, "upper_mark_eV": -0.2}, "Ni 3d": {"electrons_per_atom": 8.9, "centre_eV": -1.88, "lower_mark_eV": -3.0, "upper_mark_eV": -1.0}, "Sn 5s": {"electrons_per_atom": 1.4, "centre_eV": -7.64, "lower_mark_eV": -9.3, "upper_mark_eV": -3.9}, "Sn 5p": {"electrons_per_atom": 3.2, "centre_eV": -2.62, "lower_mark_eV": -5.2, "upper_mark_eV": -0.8}}, "states_at_the_fermi_level_per_eV_per_atom": 0.37, "mean_states_per_eV_per_atom_in_ranges_from_the_fermi_level": {"−1.5 to 0 eV": 0.7, "−0.3 to 0 eV": 0.4, "0 to 0.3 eV": 0.37, "0 to 1.5 eV": 0.44}, "shares_at_the_fermi_level_percent": {"Sn 5p": 31, "Ni 3d": 29, "La 5d": 25, "La 4f": 4, "Sn 5s": 4, "the rest": 8}, "states_at_the_fermi_level_per_eV_per_atom_of_its_element": {"La 5d": 0.46, "La 4f": 0.08, "Ni 3d": 0.54, "Sn 5s": 0.034, "Sn 5p": 0.29}}, "structure": {"origin_choice": 2, "cell": {"a": 4.548, "c": 11.197}, "sites": [["La", "2c", 0.25, 0.25, 0.2751], ["Mg", "2a", 0.75, 0.25, 0], ["Ni", "2c", 0.25, 0.25, 0.6103], ["Sn", "2b", 0.75, 0.25, 0.5], ["Sn", "2c", 0.25, 0.25, 0.8355]], "relaxed_in": "r²SCAN", "starting_structure": "a guess, made by putting other elements into another crystal's structure, and relaxing or resizing it with learned potentials"}, "ground_state": {"method": "r²SCAN", "program": "our DFT code", "energy_above_hull_meV_per_atom": 0, "magnetic_order": "none"}, "notes_on_the_results": {"notes": ["Within 1.5 eV of the Fermi level the density of states, per eV and atom and averaged over about 0.1 eV, is highest (1.74) at the lower end of that range. Within 1.5 eV of the Fermi level it is lowest (0.22) at +0.50 eV."]}, "run_times": {"this_property": ["Our DFT code, r²SCAN single point with density of states (10 atoms, 256 k-points, 1,350-point k-mesh for the density of states): 23 s on 16 vCPUs (AMD EPYC)."]}}